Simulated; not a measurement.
{"material": "Fm-3m Ni(110) on Imma Zn₂SnO₄(010) [spinel (110)]", "family": "metals on semiconductors and insulators", "design": {"substrate": "Zn2SnO4", "film": "Ni", "fit": 1}, "method": "One abrupt interface between two stoichiometric slabs in vacuum, at 0 K, with the film strained to the substrate. Indices are on the axes of each space group's standard setting. Each crystal was relaxed beforehand in r²SCAN+rVV10 in VASP. The learned potential PET-MAD ranked its faces and endings, and with D3 chose the arrangement, and but for magnetic metals and some other magnets set the film's thinning and inner displacements and each slab's far face, which DFT holds as they are. r²SCAN+rVV10 in our DFT code (PAW, 480 eV, dipole correction) relaxed up to 6 Å on each side of the interface, and the same atoms of each slab alone, for up to three pairs of endings. The values are those of the pair with the highest work of separation less the cost of its two cuts, which is the potential's less what the bare slabs gain in DFT. Band edges are those of the unstrained bulk crystals in HSE06, plus any spin–orbit shift from r²SCAN in VASP, lined up by the atoms' potentials in each slab's middle, and followed to the interface along any field there.", "check_against_measurements": {"summary": "The barriers were compared with published measurements on 249 pairs, whatever face was measured and with a pair's two barriers related by its measured gap, and were 0.45 eV off for electrons and 0.53 for holes (root mean square), with the largest misses on wide gaps. Their differences between two substrates under one metal beat predicting none, though for electrons only narrowly without the gaps of over 5 eV, but those between two metals on one substrate didn't: they were 0.44 eV off against 0.38, though 70% of those measured at 0.2 eV or more had the right sign. The works were compared with those of 62 pairs, mostly from liquid drops on ceramics or glass and then raised by 28% (the median by which the solid metals' calculated surface energies exceed their liquids' measured surface tensions), and were 0.76 J/m² too high on average, most of all on nitrides, SiC and diamond, and their differences were worse than predicting none (1.04 against 0.54 J/m²). The dipole is unchecked. Where two metals' barriers were calculated to differ by 0.65 eV or more, the measured difference was typically a third of that, so a ranking of metals is the calculation's, and may not hold in real contacts. The 25 electron barriers that were calculated at 0.6 eV or less, with 1.5 eV or more for holes, were 0.5 eV too low on average. About a fifth of the library was added after this comparison: most of its magnets, ordered alloys and semimetals, every crystal of over 24 atoms, and those with Pr, Nd or a noble gas. Eleven electron barriers with those metals, seven of them Cr's, were then 0.77 eV off, or 0.43 without Cr on BN, which was 2.2 eV too low. Three more were stopped unfinished.", "properties": {"electron barrier": {"bar": "missed, with an error in a change of substrate of 0.63 eV, against a bar of 0.40 and 1.31 for predicting no change", "least_change_taken_as_resolved": "0.65 eV"}, "hole barrier": {"bar": "missed, with an error in a change of substrate of 0.80 eV, against a bar of 0.40 and 1.71 for predicting no change", "least_change_taken_as_resolved": "0.8 eV"}}, "failed": {"a barrier's change between two metals on one substrate": "an error of 0.44 eV, against a bar of 0.40 and 0.38 for predicting no change", "work of separation": "an error in a change of 1.04 J/m², against a bar of 0.45 and 0.54 for predicting no change"}}, "known_limit": "Against measurements of liquid metals on crystals with a gap, this method's works of separation did worse than predicting no change. They are those of ideal, clean faces, and can be many times the measured ones, above all on diamond, SiC and nitrides. Our DFT code often warns that a k-mesh, which is shifted off Γ, lacks the crystal's symmetry. For 107 bulk crystals with that warning, the HSE06 gaps were within 0.1 eV of VASP's. Its effect on the slabs is untested.", "warnings": ["Zn₂SnO₄ is a small ordered cell, which stands for a crystal whose mixed atoms are usually disordered. Its gap and band edges may differ from a random one's by a few tenths of an eV.", "Nothing tests how far the two crystals would react in time, or whether this interface could be grown. Other faces, endings or oxygen contents can give very different values."], "substrate": {"formula": "Zn2SnO4", "space_group": "Imma", "lattice_lengths_A": [5.984, 6.236, 8.66], "face": "(010)", "cells_in_the_ending": 1, "outer_planes_before_relaxing": "Sn₂O₄, Zn₄O₄ at 1.7 Å", "on_the_relaxed_bare_face": "each element's outermost atom lies at a depth of 0.0 Å for O, 0.2 Å for Sn and 1.5 Å for Zn", "hse06_gap_eV": 2.82, "r2scan_rvv10_gap_without_spin_orbit_coupling_eV": 1.53, "spin_orbit_coupling_included": true, "bare_ionisation_energy_eV": 7.07, "bare_electron_affinity_eV": 4.26}, "film": {"formula": "Ni", "space_group": "Fm-3m", "lattice_lengths_A": [3.469, 3.469, 3.469], "face": "(110)", "cells_in_the_ending": 1, "outer_planes_before_relaxing": "Ni, Ni at 1.2 Å, Ni at 2.5 Å", "note": "The lattice lengths are the unstrained crystal's, and the bare levels the strained film's.", "bare_work_function_eV": 4.35}, "fit": "6 cells of Ni(110) on 1 of Zn₂SnO₄(010), with [1-1-1] along [100], in 51.8 Å² and 172 atoms; the film is strained by +1.9% and −0.4% in the plane and −0.8% along its normal", "values": {"electron_barrier_eV": 0.66, "hole_barrier_eV": 2.15, "work_of_separation_J_per_m2": 2.67, "shortest_distance_across_A": 1.87, "interface_dipole_eV": -0.58}, "standard_errors": {}, "definitions": {"electron_barrier_eV": "The substrate's conduction edge less the Fermi level.", "hole_barrier_eV": "The Fermi level less the substrate's valence edge.", "work_of_separation_J_per_m2": "The energy to part the interface into two relaxed slabs, with the film still strained.", "shortest_distance_across_A": "The shortest distance between an atom of the substrate and one of the film.", "interface_dipole_eV": "How far joining raises the film's levels against the substrate's, from where a common vacuum level puts them."}, "search": ["the learned potential PET-MAD, with D3's dispersion, relaxed 32 placings of 2 pairs of endings, and has a work of separation of 2.83 J/m² for this one", "Zn₂SnO₄ ends, before relaxing and in one cell of its face, in Sn₂O₄, Zn₄O₄ at 1.7 Å", "Zn₂SnO₄'s indices are on its ordered cell's axes, and its (010) is the (110) face of its parent spinel", "in the search, ferromagnetic Ni kept its bulk's structure throughout"], "other_endings": ["in the same DFT with Zn₂SnO₄ ending in Zn₄O₄, Sn₂O₄ at 1.6 Å, which ranks 0.59 J/m² behind: electron barrier 0.46 eV, hole barrier 2.36 eV, dipole −0.44 eV and work of separation 2.08 J/m², with a bare ionisation energy of 7.14 eV for Zn₂SnO₄ and Ni–O nearest across (its joined cell's furthest atom, of O, moved 0.35 Å; less sure, for an unsettled relaxation)"], "bonding": "shortest distance across 1.87 Å (Ni–O, the film's atom first); contacts within 1.17 times their covalent radii and 0.7 Å of both atoms' shortest: Ni–O 7.7 per nm² at 1.87–1.90 Å, Ni–Sn 7.7 per nm² at 2.52–2.90 Å", "structure": {"cell_A": [[5.984, 0.0, 0.0], [0.0, 8.66, 0.0], [0.0, 0.0, 50.4]], "symbols": "Zn Zn Zn Zn O O O O O O Sn Sn O O Zn Zn Zn Zn O O O O O O Sn Sn O O Zn Zn Zn Zn O O O O O O Sn Sn O O Zn Zn Zn Zn O O O O O O Sn Sn O O Zn Zn Zn Zn O O O O O O Sn Sn O O Zn Zn Zn Zn O O O O O O Sn Sn O O Zn Zn Zn Zn O O O O O O Sn Sn O O Zn Zn Zn Zn O O O O O O Sn Sn O O Ni Ni Ni Ni Ni Ni Ni Ni Ni Ni Ni Ni Ni Ni Ni Ni Ni Ni Ni Ni Ni Ni Ni Ni Ni Ni Ni Ni Ni Ni Ni Ni Ni Ni Ni Ni Ni Ni Ni Ni Ni Ni Ni Ni Ni Ni Ni Ni Ni Ni Ni Ni Ni Ni Ni Ni Ni Ni Ni Ni", "substrate_atoms": 112, "positions_from_the_learned_potential_A": [[1.5, 6.5, 7.46], [4.49, 6.49, 7.46], [0.0, 3.57, 7.65], [2.99, 0.75, 7.65], [1.45, 8.42, 7.22], [1.54, 4.57, 7.22], [4.53, 8.42, 7.22], [4.45, 4.57, 7.22], [2.99, 6.36, 8.77], [0.0, 6.63, 8.77], [2.99, 4.29, 8.61], [0.0, 0.03, 8.61], [2.99, 2.26, 8.8], [5.98, 2.07, 8.8], [4.49, 2.16, 10.31], [1.5, 2.16, 10.31], [2.99, 7.51, 10.35], [0.0, 5.48, 10.35], [4.38, 4.27, 10.26], [4.59, 0.06, 10.26], [1.6, 4.27, 10.26], [1.39, 0.06, 10.26], [5.98, 2.04, 11.74], [2.99, 2.29, 11.74], [0.0, 0.0, 11.82], [2.99, 4.33, 11.82], [0.0, 6.62, 11.93], [2.99, 6.37, 11.93], [1.5, 6.49, 13.38], [4.49, 6.49, 13.38], [0.0, 3.11, 13.38], [2.99, 1.22, 13.38], [1.4, 8.65, 13.38], [1.59, 4.34, 13.38], [4.59, 8.65, 13.38], [4.39, 4.34, 13.38], [2.99, 6.37, 14.83], [5.98, 6.62, 14.83], [2.99, 4.33, 14.94], [5.98, 0.0, 14.94], [2.99, 2.29, 15.04], [5.98, 2.04, 15.04], [4.49, 2.16, 16.5], [1.5, 2.16, 16.5], [2.99, 7.44, 16.5], [0.0, 5.55, 16.5], [4.39, 4.32, 16.5], [4.59, 0.01, 16.5], [1.59, 4.32, 16.5], [1.4, 0.01, 16.5], [0.0, 2.04, 17.95], [2.99, 2.29, 17.95], [0.0, 0.0, 18.06], [2.99, 4.33, 18.06], [5.98, 6.62, 18.16], [2.99, 6.37, 18.16], [1.5, 6.49, 19.61], [4.49, 6.49, 19.61], [5.98, 3.11, 19.61], [2.99, 1.22, 19.61], [1.4, 8.65, 19.61], [1.59, 4.34, 19.61], [4.59, 8.65, 19.61], [4.39, 4.34, 19.61], [2.99, 6.37, 21.07], [5.98, 6.62, 21.07], [2.99, 4.33, 21.17], [0.0, 0.0, 21.17], [2.99, 2.29, 21.28], [0.0, 2.04, 21.28], [4.49, 2.16, 22.73], [1.5, 2.16, 22.73], [2.99, 7.44, 22.73], [0.0, 5.55, 22.73], [4.39, 4.32, 22.73], [4.59, 0.01, 22.73], [1.59, 4.32, 22.73], [1.4, 0.01, 22.73], [0.0, 2.04, 24.19], [2.99, 2.29, 24.19], [0.0, 0.0, 24.29], [2.99, 4.33, 24.29], [0.0, 6.62, 24.4], [2.99, 6.37, 24.4], [1.5, 6.5, 25.84], [4.49, 6.49, 25.82], [0.0, 3.08, 25.86], [2.99, 1.25, 25.86], [1.4, 0.02, 25.85], [1.59, 4.31, 25.85], [4.58, 0.02, 25.85], [4.4, 4.31, 25.85], [3.0, 6.33, 27.25], [5.97, 6.66, 27.25], [3.0, 4.27, 27.39], [5.98, 0.06, 27.39], [3.0, 2.24, 27.59], [5.97, 2.09, 27.59], [4.49, 2.17, 29.18], [1.5, 2.16, 29.04], [3.05, 7.55, 28.75], [5.92, 5.44, 28.75], [4.31, 4.36, 29.0], [4.66, 8.64, 29.0], [1.57, 4.36, 28.93], [1.42, 8.63, 28.92], [0.06, 1.88, 30.46], [2.93, 2.45, 30.46], [0.15, 8.29, 30.5], [2.84, 4.7, 30.5], [0.07, 6.27, 30.51], [2.93, 6.72, 30.51], [0.5, 7.94, 43.18], [4.49, 8.66, 41.96], [0.5, 7.94, 40.74], [0.5, 5.77, 39.53], [0.5, 7.94, 38.31], [4.49, 8.66, 37.1], [0.5, 7.94, 35.88], [4.49, 8.66, 34.66], [0.5, 7.94, 33.45], [4.49, 8.66, 32.23], [0.5, 3.61, 43.18], [4.49, 4.33, 41.96], [0.5, 3.61, 40.74], [0.5, 1.44, 39.53], [0.5, 3.61, 38.31], [4.49, 4.33, 37.1], [0.5, 3.61, 35.88], [4.49, 4.33, 34.66], [0.5, 3.61, 33.45], [4.49, 4.33, 32.23], [2.49, 0.72, 43.18], [0.5, 1.44, 41.96], [2.49, 0.72, 40.74], [2.49, 7.21, 39.53], [2.49, 0.72, 38.31], [0.5, 1.44, 37.1], [2.49, 0.72, 35.88], [0.5, 1.44, 34.66], [2.49, 0.72, 33.45], [0.5, 1.44, 32.23], [2.49, 5.05, 43.18], [0.5, 5.77, 41.96], [2.49, 5.05, 40.74], [2.49, 2.88, 39.53], [2.49, 5.05, 38.31], [0.5, 5.77, 37.1], [2.49, 5.05, 35.88], [0.5, 5.77, 34.66], [2.49, 5.05, 33.45], [0.5, 5.77, 32.23], [4.49, 2.16, 43.18], [2.49, 2.88, 41.96], [4.49, 2.16, 40.74], [4.49, 8.66, 39.53], [4.49, 2.16, 38.31], [2.49, 2.88, 37.1], [4.49, 2.16, 35.88], [2.49, 2.88, 34.66], [4.49, 2.16, 33.45], [2.49, 2.88, 32.23], [4.49, 6.49, 43.18], [2.49, 7.21, 41.96], [4.49, 6.49, 40.74], [4.49, 4.33, 39.53], [4.49, 6.49, 38.31], [2.49, 7.21, 37.1], [4.49, 6.49, 35.88], [2.49, 7.21, 34.66], [4.49, 6.49, 33.45], [2.49, 7.21, 32.23]], "relaxed_positions_A": [[1.5, 6.5, 7.46], [4.49, 6.49, 7.46], [0.0, 3.57, 7.65], [2.99, 0.75, 7.65], [1.45, 8.42, 7.22], [1.54, 4.57, 7.22], [4.53, 8.42, 7.22], [4.45, 4.57, 7.22], [2.99, 6.36, 8.77], [0.0, 6.63, 8.77], [2.99, 4.29, 8.61], [0.0, 0.03, 8.61], [2.99, 2.26, 8.8], [5.98, 2.07, 8.8], [4.49, 2.16, 10.31], [1.5, 2.16, 10.31], [2.99, 7.51, 10.35], [0.0, 5.48, 10.35], [4.38, 4.27, 10.26], [4.59, 0.06, 10.26], [1.6, 4.27, 10.26], [1.39, 0.06, 10.26], [5.98, 2.04, 11.74], [2.99, 2.29, 11.74], [0.0, 0.0, 11.82], [2.99, 4.33, 11.82], [0.0, 6.62, 11.93], [2.99, 6.37, 11.93], [1.5, 6.49, 13.38], [4.49, 6.49, 13.38], [0.0, 3.11, 13.38], [2.99, 1.22, 13.38], [1.4, 8.65, 13.38], [1.59, 4.34, 13.38], [4.59, 8.65, 13.38], [4.39, 4.34, 13.38], [2.99, 6.37, 14.83], [5.98, 6.62, 14.83], [2.99, 4.33, 14.94], [5.98, 0.0, 14.94], [2.99, 2.29, 15.04], [5.98, 2.04, 15.04], [4.49, 2.16, 16.5], [1.5, 2.16, 16.5], [2.99, 7.44, 16.5], [0.0, 5.55, 16.5], [4.39, 4.32, 16.5], [4.59, 0.01, 16.5], [1.59, 4.32, 16.5], [1.4, 0.01, 16.5], [0.0, 2.04, 17.95], [2.99, 2.29, 17.95], [0.0, 0.0, 18.06], [2.99, 4.33, 18.06], [5.98, 6.62, 18.16], [2.99, 6.37, 18.16], [1.5, 6.49, 19.61], [4.49, 6.49, 19.61], [5.98, 3.11, 19.61], [2.99, 1.22, 19.61], [1.4, 8.65, 19.61], [1.59, 4.34, 19.61], [4.59, 8.65, 19.61], [4.39, 4.34, 19.61], [2.99, 6.37, 21.07], [5.98, 6.62, 21.07], [2.99, 4.33, 21.17], [0.0, 0.0, 21.17], [2.99, 2.29, 21.28], [0.0, 2.04, 21.28], [4.49, 2.16, 22.73], [1.5, 2.16, 22.73], [2.99, 7.44, 22.73], [0.0, 5.55, 22.73], [4.39, 4.32, 22.73], [4.59, 0.01, 22.73], [1.59, 4.32, 22.73], [1.4, 0.01, 22.73], [0.0, 2.04, 24.19], [2.99, 2.29, 24.19], [0.0, 0.0, 24.29], [2.99, 4.33, 24.29], [0.0, 6.62, 24.4], [2.99, 6.37, 24.4], [1.5, 6.49, 25.84], [4.49, 6.49, 25.83], [0.0, 3.09, 25.86], [2.99, 1.24, 25.86], [1.4, 0.02, 25.85], [1.6, 4.31, 25.85], [4.58, 0.02, 25.85], [4.39, 4.31, 25.84], [3.0, 6.33, 27.24], [5.98, 6.66, 27.24], [3.0, 4.28, 27.4], [5.98, 0.05, 27.4], [3.0, 2.25, 27.56], [5.98, 2.08, 27.56], [4.49, 2.17, 29.13], [1.5, 2.16, 29.04], [3.01, 7.54, 28.76], [5.97, 5.45, 28.76], [4.35, 4.35, 28.96], [4.62, 8.64, 28.96], [1.61, 4.37, 28.95], [1.38, 8.62, 28.95], [0.05, 1.87, 30.41], [2.95, 2.46, 30.41], [0.04, 8.32, 30.51], [2.96, 4.67, 30.51], [0.04, 6.31, 30.48], [2.96, 6.68, 30.48], [0.5, 7.94, 43.19], [4.49, 8.66, 41.98], [0.5, 7.94, 40.76], [0.5, 5.77, 39.54], [0.5, 7.94, 38.33], [4.49, 8.65, 37.12], [0.5, 7.93, 35.87], [4.49, 8.65, 34.72], [0.49, 7.94, 33.35], [4.39, 8.75, 32.39], [0.5, 3.61, 43.19], [4.49, 4.33, 41.98], [0.5, 3.61, 40.76], [0.5, 1.44, 39.54], [0.5, 3.61, 38.33], [4.49, 4.34, 37.12], [0.51, 3.61, 35.9], [4.49, 4.34, 34.72], [0.55, 3.6, 33.49], [4.58, 4.24, 32.39], [2.49, 0.72, 43.19], [0.5, 1.44, 41.98], [2.49, 0.72, 40.76], [2.49, 7.21, 39.54], [2.49, 0.72, 38.33], [0.5, 1.44, 37.12], [2.48, 0.71, 35.9], [0.49, 1.44, 34.68], [2.45, 0.72, 33.49], [0.42, 1.57, 32.25], [2.49, 5.05, 43.19], [0.5, 5.77, 41.98], [2.49, 5.05, 40.76], [2.49, 2.88, 39.54], [2.49, 5.05, 38.33], [0.5, 5.77, 37.1], [2.49, 5.05, 35.87], [0.5, 5.79, 34.63], [2.5, 5.04, 33.35], [0.48, 5.72, 32.2], [4.49, 2.16, 43.19], [2.49, 2.88, 41.98], [4.49, 2.16, 40.76], [4.49, 8.66, 39.54], [4.49, 2.16, 38.33], [2.49, 2.89, 37.12], [4.49, 2.16, 35.93], [2.5, 2.88, 34.68], [4.49, 2.16, 33.55], [2.57, 2.76, 32.25], [4.49, 6.49, 43.19], [2.49, 7.21, 41.98], [4.49, 6.49, 40.76], [4.49, 4.33, 39.54], [4.49, 6.49, 38.33], [2.49, 7.21, 37.1], [4.49, 6.49, 35.89], [2.49, 7.2, 34.63], [4.49, 6.49, 33.42], [2.52, 7.27, 32.2]], "largest_force_eV_per_A": 0.06}, "run_times": ["structure search with the learned potential PET-MAD and D3 (172 atoms): 664 s on 16 vCPUs (AMD EPYC).", "r²SCAN+rVV10 potentials and edges of a bulk crystal in our DFT code (14 atoms): 10 s on 16 vCPUs (AMD EPYC).", "HSE06 band edges of a bulk crystal in our DFT code (14 atoms): 15 s on 16 vCPUs (AMD EPYC).", "r²SCAN+rVV10 relaxation of a slab in our DFT code, 8 runs (60 to 172 atoms): 134 to 9,090 s each on 16 vCPUs (AMD EPYC, Intel Xeon).", "r²SCAN+rVV10 single point of a slab in our DFT code, 2 runs (172 atoms): 1,728 to 1,903 s each on 60 vCPUs (Intel Xeon).", "r²SCAN+rVV10 single point of a slab in our DFT code, 3 runs (60 to 112 atoms): 175 to 322 s each on 16 vCPUs (AMD EPYC, Intel Xeon)."]}